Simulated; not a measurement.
{"reaction": "Si(CH3)3(OCH3) + SiH(OSiH3)3 → Si(CH3)3(Si(OSiH3)3) + CH3OH", "site": "SiH(OSiH3)3 stands for a hydride. The surface is silica.", "what": "Exchange. It breaks Si–O and H–Si, and makes Si–Si and H–O.", "about": "In area-selective deposition, unwanted growth often starts at a few sites or flaws of the surface that should stay bare. This is one first reaction at such a site, of a precursor, a fragment of one, an inhibitor, a co-reactant or a by-product. The second reactant is a small molecule that stands for one site of a surface, and its other groups only cap the bonds that would go on into the solid. It's free in the gas, so it lacks the solid's stiffness, crowding and neighbouring sites, and a cap that bends round and binds can set a value or a trend. Each molecule is taken as a monomer, though some dimerise, as many of Al's do. The entropies and rates are those of two free molecules, so they don't give a chance of sticking to a surface. The reaction was listed by rule, so the same pair may react faster in another way, and its molecules may never have been made. A complex may be held by a cap, and needn't be the lowest. Formulas show which atoms were joined at the start, and no multiple bonds.", "method": {"program": "PySCF 2.15.1, in Gaussian basis sets with density fitting. Elements beyond Kr have scalar-relativistic core potentials, and lighter ones no relativity.", "search": "The learned potential OrbMol-v2 searched each molecule's shapes, conformers and spins. It sought the path from random guesses with the bonds half made, and by drawing the free molecules together, and followed each saddle down on both sides. Isomers of one complex are taken to interconvert freely.", "structures": "The lowest few forms of each molecule and the lowest path's saddles were relaxed in ωB97X-D3(BJ), in def2-TZVP with def2-SVP on C and H. So were that path's intermediates, and the reactants' complex and the deepest one where the potential binds them by over 34 kJ/mol, in one whole spin. That functional also gave the harmonic vibrations (by finite differences), the dipoles, the Mayer bond orders and the Hirshfeld charges, whose free atoms are spherical, spin-restricted Hartree–Fock ones.", "energies": "Single points on those structures in def2-TZVPD, with no counterpoise correction. ωB97M-V is the main method, and each molecule has the spin that is lowest in it. Open shells are unrestricted, and so is a singlet saddle, pair's complex or molecule with a partly filled d shell, where ωB97X-D3(BJ) finds that lower. Those states were tested for stability only in that functional, from which the others start. The d⁰ molecules of Cr, Ru and Os were tested too, unless a doubt says otherwise, but are taken as open shells only where all four functionals prefer that by 8 kJ/mol or more, since exact exchange favours it. Other singlet molecules are restricted and untested. r²SCAN has no exact exchange, and usually puts barriers too low. Spin–orbit coupling is left out, but for the levels of free O, OH and halogen atoms, which are from separate first-order PBE0 runs in our DFT code.", "thermal_terms": "Ideal gases at 1 bar, of rigid rotors with unscaled harmonic vibrations, each in one conformer. The entropy of modes under about 100 cm⁻¹ is damped by Grimme's formula. All the methods share these terms.", "rates": "Transition-state theory from the free reactants over each saddle, with Eckart's tunnelling. That is in series with their meeting, as hard spheres 5 Å across, and with the products' parting, by detailed balance with such a meeting (or for a single product, with its falling apart at kT/h). They're forward rates, in the limit of high pressure, with any complex in a steady state. An error of 10 kJ/mol changes one eightfold at 300 °C. The shared entropies' error can be tenfold too, and isn't in the spread."}, "known_errors": ["Against measurements on small molecules, ωB97M-V missed three of our five marks. Its reaction enthalpies are off by 7 kJ/mol on average (8%) in 27 cases with no transition metal, which passed, and by 20 (24%) in 14 with one, which missed. Its 16 rates of abstraction are off threefold on average, which passed. Its 12 other rates are off twentyfold, and their changes between like cases by 106%, which missed. The worst are its only two of transition metals: Ti(NMe2)4 with NH3 is ten million times too slow, for no known reason, and Fe(CO)4 with H2, which changes spin, 20,000 times too fast. Its 20 activation energies are off by 7 kJ/mol (42%), which missed. In that order CCSD(T), which lacks that Ti case, is off by 6%, 16%, elevenfold, eightfold and 21%. Four more cases have no calculated rate. Nearly all the rates are of silanes and germanes, and none is of Mo, W, Ru, Rh or Ir, nor of an exchange between centres, a silylation, an addition to an oxo or a transfer of O.", "In 47 random cases with a rate, most of them small, a separate search from other random starts gave one over ten times higher in 1 (2%), by 300,000 times, and over ten times lower in 2.", "DFT refines only the potential's lowest saddle for a stage, unless that fails. ", "No site's model was checked against a measurement on a surface. So a small difference between two sites may be chance."], "molecules": {"Si(CH3)3(OCH3)": {"spin": "singlet", "reacting_bonds": ["Si–O 1.66 Å, order 1.12"], "charges_e": ["Si +0.43"], "dipole_D": 1.14, "symmetry_number": 1}, "SiH(OSiH3)3": {"spin": "singlet", "reacting_bonds": ["H–Si 1.47 Å, order 0.97"], "dipole_D": 0.9, "symmetry_number": 3}, "Si(CH3)3(Si(OSiH3)3)": {"spin": "singlet", "reacting_bonds": ["Si–Si 2.32 Å, order 0.89"], "charges_e": ["Si +0.30"], "dipole_D": 0.79, "symmetry_number": 3}, "CH3OH": {"spin": "singlet", "reacting_bonds": ["H–O 0.96 Å, order 0.98"], "dipole_D": 1.78, "symmetry_number": 1}}, "reaction_enthalpy_at_298_K_kJ_mol": {"ωB97M-V": 124.1, "PW6B95-D3(BJ)": 114.3, "PBE0-D3(BJ)": 101.5, "r²SCAN-D4": 118.3, "range": "22.6 kJ/mol, 20% of their mean size", "signs": "agree"}, "of_which_zero_point_kJ_mol": 2.4, "reaction_entropy_at_298_K_J_mol_K": -6.6, "ωB97M-V_reaction_free_energy_at_1_bar_kJ_mol": {"100 °C": 126.9, "200 °C": 128.0, "300 °C": 129.1, "400 °C": 130.3}, "paths": [{"whole_spin": "singlet", "tries": 200, "path": "The lowest found. A lower one may exist.", "stages": [{"imaginary_mode_cm-1": "242i", "enthalpy_over_the_free_reactants_at_298_K_kJ_mol": {"ωB97M-V": 268.0, "PW6B95-D3(BJ)": 264.0, "PBE0-D3(BJ)": 250.4, "r²SCAN-D4": 261.4, "range": "17.6 kJ/mol, 7% of their mean size", "signs": "agree"}, "of_which_zero_point_kJ_mol": 5.2, "entropy_at_298_K_J_mol_K": -187.0, "parting": ["Si–O 1.91 Å, order 0.58", "H–Si 2.16 Å, order 0.18"], "forming": ["Si–Si 2.76 Å, order 0.59", "H–O 1.01 Å, order 0.76"], "charge_on_the_first_reactants_atoms_e": 0.2, "structure_Å": "C 0.00 0.00 0.00; H 0.50 -0.86 0.46; H 0.66 0.47 -0.73; H -0.29 0.73 0.77; O -1.16 -0.48 -0.71; Si -2.56 0.62 -1.41; C -3.49 -0.14 -2.84; H -2.99 -1.08 -3.14; H -3.49 0.53 -3.71; H -4.53 -0.39 -2.58; C -1.26 1.68 -2.29; H -1.80 2.41 -2.93; H -0.60 1.10 -2.96; H -0.63 2.27 -1.61; C -3.35 1.88 -0.27; H -2.81 1.90 0.69; H -4.40 1.64 -0.04; H -3.30 2.88 -0.72; Si -5.17 -3.85 -0.42; H -4.73 -5.24 -0.13; H -5.42 -3.72 -1.88; H -6.45 -3.59 0.30; O -3.98 -2.83 0.07; Si -3.95 -1.16 0.18; H -1.83 -0.99 -0.15; O -3.98 -0.85 1.82; Si -4.15 -1.84 3.12; H -2.86 -2.54 3.41; H -4.51 -1.00 4.29; H -5.20 -2.86 2.91; O -5.48 -0.72 -0.33; Si -6.83 -0.28 0.49; H -7.04 -1.11 1.70; H -8.00 -0.43 -0.41; H -6.73 1.15 0.91"}]}], "rates": {"°C": [100, 200, 300, 400], "log10_rate_constant_cm3_per_molecule_and_s": {"ωB97M-V": [-53.8, -45.7, -40.4, -36.7], "PW6B95-D3(BJ)": [-53.2, -45.3, -40.1, -36.4], "PBE0-D3(BJ)": [-51.3, -43.8, -38.8, -35.3], "r²SCAN-D4": [-52.8, -45.0, -39.8, -36.2], "range": [2.5, 1.9, 1.6, 1.4]}, "ωB97M-V_log10_chance_per_collision": [-44.2, -36.2, -31.0, -27.3], "ωB97M-V_limited_at_300_°C_by": "a saddle", "ωB97M-V_tunnelling_factor_at_the_highest_saddle": [1.0, 1.0, 1.0, 1.0]}, "run_times": ["search over shapes, conformers and spins, with the learned potential OrbMol-v2, 3 runs (6 to 18 atoms): 12 to 73 s each on 4 vCPUs (AMD EPYC).", "ωB97X-D3(BJ) relaxations and vibrations, and single points in four functionals, in PySCF, 2 runs (17 to 18 atoms): 464 to 1,118 s each on 8 vCPUs (AMD EPYC).", "search over shapes, conformers and spins, with the learned potential OrbMol-v2 (29 atoms): 183 s on 16 vCPUs (AMD EPYC).", "ωB97X-D3(BJ) relaxations and vibrations, and single points in four functionals, in PySCF (29 atoms): 3,446 s on 16 vCPUs (AMD EPYC).", "ωB97X-D3(BJ) relaxations and vibrations, and single points in four functionals, in PySCF (6 atoms): 31 s on 4 vCPUs (AMD EPYC).", "search for a reaction's path, with the learned potential OrbMol-v2, 2 runs (35 atoms): 1,202 to 2,316 s each on 16 vCPUs (AMD EPYC, Intel Xeon).", "ωB97X-D3(BJ) saddle search and vibrations, and single points in four functionals, in PySCF (35 atoms): 3,294 s on 32 vCPUs (AMD EPYC)."]}